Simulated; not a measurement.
{"series": "Diffusion of the Si interstitial along interfaces of CoSi (B20)", "what_changes": "the liner or cap", "about": "These values are gathered from the members' own records, and the series may have further members that aren't given here. A pair of members is compared in the methods that have both. The methods disagree on it if two put it in opposite orders, each by more than any stated margin, and it's otherwise too close to tell if one is within that margin. Signs are counted likewise. A percentage is null where the mean size is within the margin. Agreement between methods doesn't show that they're right.", "quantities": [{"quantity": "migration barrier in the easiest direction, in eV", "methods_and_checks": [{"for": ["coincidence interface of B20 CoSi(001) with N-terminated TiN(111)", "coincidence interface of B20 CoSi(001) with Ru(0001)", "coincidence interface of B20 CoSi(001) with Ta-terminated WC-type TaN(0001)", "coincidence interface of B20 CoSi(001) with Ti(0001)", "coincidence interface of B20 CoSi(001) with Ti-terminated TiN(111)", "coincidence interface of B20 CoSi(001) with TiN(001)", "coincidence interface of B20 CoSi(001) with bcc Ta(110)"], "about": "r²SCAN forms and saddles in the DFT code, from a learned potential's search, with the other methods as single points on those structures, scaled to their own lattices. They're at 0 K, with one defect in a small periodic cell. Each migration barrier counts from the lowest state in its own cell, so an interface that binds the mover can have a higher one than the crystal and still carry more. A migration barrier leaves out the cost of forming the defect. Antisites weren't sought beside a guest, while one of the host's own defects stands for any small group that was found with that atom less or more. Guests weren't tried inside the liner or cap. This sort missed its lab check, of activation energies along wires' interfaces. Differences between liners or caps were off by 0.39 eV, or 128% of their measured size. Real liners and caps are often amorphous, and ours are crystals."}, {"for": ["coincidence interface of B20 CoSi(001) with two sheets of graphene"], "about": "r²SCAN+rVV10 forms and saddles in the DFT code, from a learned potential's search, with the other methods as single points on those structures, scaled to their own lattices. They're at 0 K, with one defect in a small periodic cell. Each migration barrier counts from the lowest state in its own cell, so an interface that binds the mover can have a higher one than the crystal and still carry more. A migration barrier leaves out the cost of forming the defect. Antisites weren't sought beside a guest, while one of the host's own defects stands for any small group that was found with that atom less or more. Guests weren't tried inside the liner or cap. This sort missed its lab check, of activation energies along wires' interfaces. Differences between liners or caps were off by 0.39 eV, or 128% of their measured size. Real liners and caps are often amorphous, and ours are crystals."}], "members": [{"member": "coincidence interface of B20 CoSi(001) with N-terminated TiN(111)", "note": "At the interface its lowest form is Si on Co and what that has displaced, which in r²SCAN is 0.11 eV under the lowest listed one with no antisite. In the perfect crystal its lowest form is Si on Co and what that has displaced, which in r²SCAN is 0.55 eV under the lowest listed one with no antisite. For the Si interstitial, at the interface: its lowest form has an atom on another element's site, and might come apart. For the Si interstitial, at the interface: in r²SCAN, the cell without the defect is magnetic, which may be an artefact. For the Si interstitial, at the interface: the final single point at its lowest form is magnetic, which lowers it by 0.70 eV in r²SCAN, and it wasn't relaxed in that state. For the Si interstitial, at the interface: the final single point at its highest point along [100] is magnetic, which lowers it by 0.60 eV in r²SCAN, and it wasn't relaxed in that state. r²SCAN gives CoSi moments here that are probably that functional's error, and which have moved its values at such interfaces by up to about 30%. So the other methods are the better guide.", "r²SCAN": 1.54, "PBEsol": 1.19, "RPBE": 1.5}, {"member": "coincidence interface of B20 CoSi(001) with Ru(0001)", "note": "In the perfect crystal its lowest form is Si on Co and what that has displaced, which in r²SCAN is 0.55 eV under the lowest listed one with no antisite. For the Si interstitial, at the interface: in r²SCAN, the cell without the defect is magnetic, which may be an artefact. For the Si interstitial, at the interface: the final single point at its lowest form is magnetic, which lowers it by 0.28 eV in r²SCAN, and it wasn't relaxed in that state. For the Si interstitial, at the interface: the final single point at its highest point along [100] is magnetic, which lowers it by 0.17 eV in r²SCAN, and it wasn't relaxed in that state. r²SCAN gives CoSi moments here that are probably that functional's error, and which have moved its values at such interfaces by up to about 30%. So the other methods are the better guide.", "r²SCAN": 1.89, "PBEsol": 1.85, "RPBE": 1.66}, {"member": "coincidence interface of B20 CoSi(001) with Ta-terminated WC-type TaN(0001)", "note": "In the perfect crystal its lowest form is Si on Co and what that has displaced, which in r²SCAN is 0.55 eV under the lowest listed one with no antisite. For the Si interstitial, at the interface: its route along [100] passes a form with an atom on another element's site, and such routes weren't sought systematically. For the Si interstitial, at the interface: in r²SCAN, the cell without the defect is magnetic, which may be an artefact. For the Si interstitial, at the interface: the final single point at its lowest form is magnetic, which lowers it by 0.25 eV in r²SCAN, and it wasn't relaxed in that state. For the Si interstitial, at the interface: the final single point at its highest point along [100] is magnetic, which lowers it by 0.28 eV in r²SCAN, and it wasn't relaxed in that state. r²SCAN gives CoSi moments here that are probably that functional's error, and which have moved its values at such interfaces by up to about 30%. So the other methods are the better guide.", "r²SCAN": 2.06, "PBEsol": 2.0, "RPBE": 1.77}, {"member": "coincidence interface of B20 CoSi(001) with Ti(0001)", "note": "In the perfect crystal its lowest form is Si on Co and what that has displaced, which in r²SCAN is 0.55 eV under the lowest listed one with no antisite. For the Si interstitial, at the interface: at its highest point along [100] the two sides have sheared by 0.5 Å, which one defect couldn't do to a wide interface, so that barrier may depend on the cell's width. For the Si interstitial, at the interface: the host can rebuild around it into a structure that is 0.96 eV lower in r²SCAN, at the relaxations' settings. That was set aside, so its forms here are only metastable, and a route through rebuilt ones might have a lower top. For the Si interstitial, at the interface: in r²SCAN, the cell without the defect is magnetic, which may be an artefact. For the Si interstitial, at the interface: the final single point at its lowest form is magnetic, which lowers it by 0.26 eV in r²SCAN, and it wasn't relaxed in that state. For the Si interstitial, at the interface: the final single point at its highest point along [100] is magnetic, which lowers it by 0.21 eV in r²SCAN, and it wasn't relaxed in that state. For the Si interstitial, at the interface: its highest hop along [100] moves 5 atoms at once, by 7.1 Å in all, in a cell only 8.8 Å wide, so its barrier may depend on that width. r²SCAN gives CoSi moments here that are probably that functional's error, and which have moved its values at such interfaces by up to about 30%. So the other methods are the better guide.", "r²SCAN": 2.69, "PBEsol": 2.27, "RPBE": 2.46}, {"member": "coincidence interface of B20 CoSi(001) with Ti-terminated TiN(111)", "note": "In the perfect crystal its lowest form is Si on Co and what that has displaced, which in r²SCAN is 0.55 eV under the lowest listed one with no antisite. For the Si interstitial, at the interface: in r²SCAN, the cell without the defect is magnetic, which may be an artefact. For the Si interstitial, at the interface: the final single point at its lowest form is magnetic, which lowers it by 0.21 eV in r²SCAN, and it wasn't relaxed in that state. For the Si interstitial, at the interface: the final single point at its highest point along [100] is magnetic, which lowers it by 0.16 eV in r²SCAN, and it wasn't relaxed in that state. r²SCAN gives CoSi moments here that are probably that functional's error, and which have moved its values at such interfaces by up to about 30%. So the other methods are the better guide.", "r²SCAN": 1.95, "PBEsol": 1.74, "RPBE": 1.64}, {"member": "coincidence interface of B20 CoSi(001) with TiN(001)", "note": "In the perfect crystal its lowest form is Si on Co and what that has displaced, which in r²SCAN is 0.55 eV under the lowest listed one with no antisite. For the Si interstitial, at the interface: in r²SCAN, the cell without the defect is magnetic, which may be an artefact. For the Si interstitial, at the interface: the final single point at its lowest form is magnetic, which lowers it by 0.08 eV in r²SCAN, and it wasn't relaxed in that state. For the Si interstitial, at the interface: the final single point at its highest point along [010] is magnetic, which lowers it by 0.06 eV in r²SCAN, and it wasn't relaxed in that state. r²SCAN gives CoSi moments here that are probably that functional's error, and which have moved its values at such interfaces by up to about 30%. So the other methods are the better guide.", "r²SCAN": 2.06, "PBEsol": 1.55, "RPBE": 1.59}, {"member": "coincidence interface of B20 CoSi(001) with bcc Ta(110)", "note": "In the perfect crystal its lowest form is Si on Co and what that has displaced, which in r²SCAN is 0.55 eV under the lowest listed one with no antisite. For the Si interstitial, at the interface: in r²SCAN, the cell without the defect is magnetic, which may be an artefact. For the Si interstitial, at the interface: the final single point at its lowest form is magnetic, which lowers it by 0.09 eV in r²SCAN, and it wasn't relaxed in that state. For the Si interstitial, at the interface: the final single point at its highest point along [100] is magnetic, which lowers it by 0.14 eV in r²SCAN, and it wasn't relaxed in that state. r²SCAN gives CoSi moments here that are probably that functional's error, and which have moved its values at such interfaces by up to about 30%. So the other methods are the better guide.", "r²SCAN": 1.71, "PBEsol": 1.71, "RPBE": 1.54}, {"member": "coincidence interface of B20 CoSi(001) with two sheets of graphene", "note": "At the interface its lowest form is Si on Co and what that has displaced, which in r²SCAN+rVV10 is 0.10 eV under the lowest listed one with no antisite. In the perfect crystal its lowest form is Si on Co and what that has displaced, which in r²SCAN+rVV10 is 0.56 eV under the lowest listed one with no antisite. For the Si interstitial, at the interface: its lowest form has an atom on another element's site, and might come apart. For the Si interstitial, at the interface: in r²SCAN+rVV10, the cell without the defect is magnetic, which may be an artefact. For the Si interstitial, at the interface: the final single point at its lowest form is magnetic, which lowers it by 0.54 eV in r²SCAN+rVV10, and it wasn't relaxed in that state. For the Si interstitial, at the interface: in RPBE+D4, the point that the search took for its top along [010] lies under its lowest form or another point of that route, so no barrier is given, nor any value that this route might decide. For the Si interstitial, at the interface: the final single point at its highest point along [010] is magnetic, which lowers it by 0.64 eV in r²SCAN+rVV10, and it wasn't relaxed in that state. r²SCAN gives CoSi moments here that are probably that functional's error, and which have moved its values at such interfaces by up to about 30%. So the other methods are the better guide.", "r²SCAN+rVV10": 0.66, "rev-vdW-DF2": 0.62}], "agreement": {"margin": 0.05, "all methods": {"on_each_member's_sign": {"agree": 8, "disagree": 0}, "on_each_pair's_order": {"agree": 14, "disagree": 4, "too_close_to_tell": 3}}, "PBEsol against r²SCAN": {"on_each_member's_sign": {"agree": 7, "disagree": 0}, "on_each_pair's_order": {"agree": 15, "disagree": 4, "too_close_to_tell": 2}, "mean_difference": -0.227, "mean_absolute_difference_as_percent_of_the_mean_size": 11.4, "mean_absolute_difference_in_changes_between_members_as_percent_of_their_mean_size": 59.7}, "RPBE against r²SCAN": {"on_each_member's_sign": {"agree": 7, "disagree": 0}, "on_each_pair's_order": {"agree": 15, "disagree": 1, "too_close_to_tell": 5}, "mean_difference": -0.249, "mean_absolute_difference_as_percent_of_the_mean_size": 12.5, "mean_absolute_difference_in_changes_between_members_as_percent_of_their_mean_size": 37.7}}}, {"quantity": "segregation energy of the lowest state, in eV (negative where it's bound)", "methods_and_checks": [{"for": ["coincidence interface of B20 CoSi(001) with N-terminated TiN(111)", "coincidence interface of B20 CoSi(001) with Ru(0001)", "coincidence interface of B20 CoSi(001) with Ta-terminated WC-type TaN(0001)", "coincidence interface of B20 CoSi(001) with Ti(0001)", "coincidence interface of B20 CoSi(001) with Ti-terminated TiN(111)", "coincidence interface of B20 CoSi(001) with TiN(001)", "coincidence interface of B20 CoSi(001) with bcc Ta(110)"], "about": "r²SCAN forms and saddles in the DFT code, from a learned potential's search, with the other methods as single points on those structures, scaled to their own lattices. They're at 0 K, with one defect in a small periodic cell. Each migration barrier counts from the lowest state in its own cell, so an interface that binds the mover can have a higher one than the crystal and still carry more. A migration barrier leaves out the cost of forming the defect. Antisites weren't sought beside a guest, while one of the host's own defects stands for any small group that was found with that atom less or more. Guests weren't tried inside the liner or cap. This sort missed its lab check, of activation energies along wires' interfaces. Differences between liners or caps were off by 0.39 eV, or 128% of their measured size. Real liners and caps are often amorphous, and ours are crystals. The perfect crystal's energy, from which a segregation energy counts, is corrected to a cell of 432 sites, by r²SCAN's change there, in every method. "}, {"for": ["coincidence interface of B20 CoSi(001) with two sheets of graphene"], "about": "r²SCAN+rVV10 forms and saddles in the DFT code, from a learned potential's search, with the other methods as single points on those structures, scaled to their own lattices. They're at 0 K, with one defect in a small periodic cell. Each migration barrier counts from the lowest state in its own cell, so an interface that binds the mover can have a higher one than the crystal and still carry more. A migration barrier leaves out the cost of forming the defect. Antisites weren't sought beside a guest, while one of the host's own defects stands for any small group that was found with that atom less or more. Guests weren't tried inside the liner or cap. This sort missed its lab check, of activation energies along wires' interfaces. Differences between liners or caps were off by 0.39 eV, or 128% of their measured size. Real liners and caps are often amorphous, and ours are crystals. The perfect crystal's energy, from which a segregation energy counts, is corrected to a cell of 432 sites, by r²SCAN's change there, in every method. "}], "members": [{"member": "coincidence interface of B20 CoSi(001) with N-terminated TiN(111)", "note": "At the interface its lowest form is Si on Co and what that has displaced, which in r²SCAN is 0.11 eV under the lowest listed one with no antisite. In the perfect crystal its lowest form is Si on Co and what that has displaced, which in r²SCAN is 0.55 eV under the lowest listed one with no antisite. For the Si interstitial, at the interface: its lowest form has an atom on another element's site, and might come apart. For the Si interstitial, at the interface: in r²SCAN, the cell without the defect is magnetic, which may be an artefact. For the Si interstitial, at the interface: the final single point at its lowest form is magnetic, which lowers it by 0.70 eV in r²SCAN, and it wasn't relaxed in that state. For the Si interstitial, at the interface: the final single point at its highest point along [100] is magnetic, which lowers it by 0.60 eV in r²SCAN, and it wasn't relaxed in that state. For the Si interstitial, in the perfect crystal: its lowest form has an atom on another element's site, and might come apart. r²SCAN gives CoSi moments here that are probably that functional's error, and which have moved its values at such interfaces by up to about 30%. So the other methods are the better guide.", "r²SCAN": -5.97, "PBEsol": -5.66, "RPBE": -5.38}, {"member": "coincidence interface of B20 CoSi(001) with Ru(0001)", "note": "In the perfect crystal its lowest form is Si on Co and what that has displaced, which in r²SCAN is 0.55 eV under the lowest listed one with no antisite. For the Si interstitial, at the interface: in r²SCAN, the cell without the defect is magnetic, which may be an artefact. For the Si interstitial, at the interface: the final single point at its lowest form is magnetic, which lowers it by 0.28 eV in r²SCAN, and it wasn't relaxed in that state. For the Si interstitial, at the interface: the final single point at its highest point along [100] is magnetic, which lowers it by 0.17 eV in r²SCAN, and it wasn't relaxed in that state. For the Si interstitial, in the perfect crystal: its lowest form has an atom on another element's site, and might come apart. r²SCAN gives CoSi moments here that are probably that functional's error, and which have moved its values at such interfaces by up to about 30%. So the other methods are the better guide.", "r²SCAN": -4.68, "PBEsol": -4.65, "RPBE": -4.31}, {"member": "coincidence interface of B20 CoSi(001) with Ta-terminated WC-type TaN(0001)", "note": "In the perfect crystal its lowest form is Si on Co and what that has displaced, which in r²SCAN is 0.55 eV under the lowest listed one with no antisite. For the Si interstitial, at the interface: its route along [100] passes a form with an atom on another element's site, and such routes weren't sought systematically. For the Si interstitial, at the interface: in r²SCAN, the cell without the defect is magnetic, which may be an artefact. For the Si interstitial, at the interface: the final single point at its lowest form is magnetic, which lowers it by 0.25 eV in r²SCAN, and it wasn't relaxed in that state. For the Si interstitial, at the interface: the final single point at its highest point along [100] is magnetic, which lowers it by 0.28 eV in r²SCAN, and it wasn't relaxed in that state. For the Si interstitial, in the perfect crystal: its lowest form has an atom on another element's site, and might come apart. r²SCAN gives CoSi moments here that are probably that functional's error, and which have moved its values at such interfaces by up to about 30%. So the other methods are the better guide.", "r²SCAN": -4.07, "PBEsol": -4.12, "RPBE": -3.81}, {"member": "coincidence interface of B20 CoSi(001) with Ti(0001)", "note": "In the perfect crystal its lowest form is Si on Co and what that has displaced, which in r²SCAN is 0.55 eV under the lowest listed one with no antisite. For the Si interstitial, at the interface: at its highest point along [100] the two sides have sheared by 0.5 Å, which one defect couldn't do to a wide interface, so that barrier may depend on the cell's width. For the Si interstitial, at the interface: the host can rebuild around it into a structure that is 0.96 eV lower in r²SCAN, at the relaxations' settings. That was set aside, so its forms here are only metastable, and a route through rebuilt ones might have a lower top. For the Si interstitial, at the interface: in r²SCAN, the cell without the defect is magnetic, which may be an artefact. For the Si interstitial, at the interface: the final single point at its lowest form is magnetic, which lowers it by 0.26 eV in r²SCAN, and it wasn't relaxed in that state. For the Si interstitial, at the interface: the final single point at its highest point along [100] is magnetic, which lowers it by 0.21 eV in r²SCAN, and it wasn't relaxed in that state. For the Si interstitial, at the interface: its highest hop along [100] moves 5 atoms at once, by 7.1 Å in all, in a cell only 8.8 Å wide, so its barrier may depend on that width. For the Si interstitial, in the perfect crystal: its lowest form has an atom on another element's site, and might come apart. r²SCAN gives CoSi moments here that are probably that functional's error, and which have moved its values at such interfaces by up to about 30%. So the other methods are the better guide.", "r²SCAN": -5.92, "PBEsol": -5.95, "RPBE": -5.23}, {"member": "coincidence interface of B20 CoSi(001) with Ti-terminated TiN(111)", "note": "In the perfect crystal its lowest form is Si on Co and what that has displaced, which in r²SCAN is 0.55 eV under the lowest listed one with no antisite. For the Si interstitial, at the interface: in r²SCAN, the cell without the defect is magnetic, which may be an artefact. For the Si interstitial, at the interface: the final single point at its lowest form is magnetic, which lowers it by 0.21 eV in r²SCAN, and it wasn't relaxed in that state. For the Si interstitial, at the interface: the final single point at its highest point along [100] is magnetic, which lowers it by 0.16 eV in r²SCAN, and it wasn't relaxed in that state. For the Si interstitial, in the perfect crystal: its lowest form has an atom on another element's site, and might come apart. r²SCAN gives CoSi moments here that are probably that functional's error, and which have moved its values at such interfaces by up to about 30%. So the other methods are the better guide.", "r²SCAN": -4.29, "PBEsol": -4.33, "RPBE": -3.98}, {"member": "coincidence interface of B20 CoSi(001) with TiN(001)", "note": "In the perfect crystal its lowest form is Si on Co and what that has displaced, which in r²SCAN is 0.55 eV under the lowest listed one with no antisite. For the Si interstitial, at the interface: in r²SCAN, the cell without the defect is magnetic, which may be an artefact. For the Si interstitial, at the interface: the final single point at its lowest form is magnetic, which lowers it by 0.08 eV in r²SCAN, and it wasn't relaxed in that state. For the Si interstitial, at the interface: the final single point at its highest point along [010] is magnetic, which lowers it by 0.06 eV in r²SCAN, and it wasn't relaxed in that state. For the Si interstitial, in the perfect crystal: its lowest form has an atom on another element's site, and might come apart. r²SCAN gives CoSi moments here that are probably that functional's error, and which have moved its values at such interfaces by up to about 30%. So the other methods are the better guide.", "r²SCAN": -4.59, "PBEsol": -4.63, "RPBE": -4.23}, {"member": "coincidence interface of B20 CoSi(001) with bcc Ta(110)", "note": "In the perfect crystal its lowest form is Si on Co and what that has displaced, which in r²SCAN is 0.55 eV under the lowest listed one with no antisite. For the Si interstitial, at the interface: in r²SCAN, the cell without the defect is magnetic, which may be an artefact. For the Si interstitial, at the interface: the final single point at its lowest form is magnetic, which lowers it by 0.09 eV in r²SCAN, and it wasn't relaxed in that state. For the Si interstitial, at the interface: the final single point at its highest point along [100] is magnetic, which lowers it by 0.14 eV in r²SCAN, and it wasn't relaxed in that state. For the Si interstitial, in the perfect crystal: its lowest form has an atom on another element's site, and might come apart. r²SCAN gives CoSi moments here that are probably that functional's error, and which have moved its values at such interfaces by up to about 30%. So the other methods are the better guide.", "r²SCAN": -4.62, "PBEsol": -4.64, "RPBE": -4.21}, {"member": "coincidence interface of B20 CoSi(001) with two sheets of graphene", "note": "At the interface its lowest form is Si on Co and what that has displaced, which in r²SCAN+rVV10 is 0.10 eV under the lowest listed one with no antisite. In the perfect crystal its lowest form is Si on Co and what that has displaced, which in r²SCAN+rVV10 is 0.56 eV under the lowest listed one with no antisite. For the Si interstitial, at the interface: its lowest form has an atom on another element's site, and might come apart. For the Si interstitial, at the interface: in r²SCAN+rVV10, the cell without the defect is magnetic, which may be an artefact. For the Si interstitial, at the interface: the final single point at its lowest form is magnetic, which lowers it by 0.54 eV in r²SCAN+rVV10, and it wasn't relaxed in that state. For the Si interstitial, at the interface: in RPBE+D4, the point that the search took for its top along [010] lies under its lowest form or another point of that route, so no barrier is given, nor any value that this route might decide. For the Si interstitial, at the interface: the final single point at its highest point along [010] is magnetic, which lowers it by 0.64 eV in r²SCAN+rVV10, and it wasn't relaxed in that state. For the Si interstitial, in the perfect crystal: its lowest form has an atom on another element's site, and might come apart. r²SCAN gives CoSi moments here that are probably that functional's error, and which have moved its values at such interfaces by up to about 30%. So the other methods are the better guide.", "r²SCAN+rVV10": -4.62, "rev-vdW-DF2": -4.38, "RPBE+D4": -4.91}], "agreement": {"margin": 0.05, "all methods": {"on_each_member's_sign": {"agree": 8, "disagree": 0}, "on_each_pair's_order": {"agree": 17, "disagree": 1, "too_close_to_tell": 3}}, "PBEsol against r²SCAN": {"on_each_member's_sign": {"agree": 7, "disagree": 0}, "on_each_pair's_order": {"agree": 17, "disagree": 0, "too_close_to_tell": 4}, "mean_difference": 0.0229, "mean_absolute_difference_as_percent_of_the_mean_size": 1.5, "mean_absolute_difference_in_changes_between_members_as_percent_of_their_mean_size": 13.7}, "RPBE against r²SCAN": {"on_each_member's_sign": {"agree": 7, "disagree": 0}, "on_each_pair's_order": {"agree": 19, "disagree": 0, "too_close_to_tell": 2}, "mean_difference": 0.427, "mean_absolute_difference_as_percent_of_the_mean_size": 8.8, "mean_absolute_difference_in_changes_between_members_as_percent_of_their_mean_size": 21.0}}}, {"quantity": "migration barrier in the easiest direction less the perfect crystal's, in eV", "methods_and_checks": [{"for": ["coincidence interface of B20 CoSi(001) with N-terminated TiN(111)", "coincidence interface of B20 CoSi(001) with Ru(0001)", "coincidence interface of B20 CoSi(001) with Ta-terminated WC-type TaN(0001)", "coincidence interface of B20 CoSi(001) with Ti(0001)", "coincidence interface of B20 CoSi(001) with Ti-terminated TiN(111)", "coincidence interface of B20 CoSi(001) with TiN(001)", "coincidence interface of B20 CoSi(001) with bcc Ta(110)"], "about": "r²SCAN forms and saddles in the DFT code, from a learned potential's search, with the other methods as single points on those structures, scaled to their own lattices. They're at 0 K, with one defect in a small periodic cell. Each migration barrier counts from the lowest state in its own cell, so an interface that binds the mover can have a higher one than the crystal and still carry more. A migration barrier leaves out the cost of forming the defect. Antisites weren't sought beside a guest, while one of the host's own defects stands for any small group that was found with that atom less or more. Guests weren't tried inside the liner or cap. This sort missed its lab check, of activation energies along wires' interfaces. Differences between liners or caps were off by 0.39 eV, or 128% of their measured size. Real liners and caps are often amorphous, and ours are crystals."}, {"for": ["coincidence interface of B20 CoSi(001) with two sheets of graphene"], "about": "r²SCAN+rVV10 forms and saddles in the DFT code, from a learned potential's search, with the other methods as single points on those structures, scaled to their own lattices. They're at 0 K, with one defect in a small periodic cell. Each migration barrier counts from the lowest state in its own cell, so an interface that binds the mover can have a higher one than the crystal and still carry more. A migration barrier leaves out the cost of forming the defect. Antisites weren't sought beside a guest, while one of the host's own defects stands for any small group that was found with that atom less or more. Guests weren't tried inside the liner or cap. This sort missed its lab check, of activation energies along wires' interfaces. Differences between liners or caps were off by 0.39 eV, or 128% of their measured size. Real liners and caps are often amorphous, and ours are crystals."}], "members": [{"member": "coincidence interface of B20 CoSi(001) with N-terminated TiN(111)", "note": "At the interface its lowest form is Si on Co and what that has displaced, which in r²SCAN is 0.11 eV under the lowest listed one with no antisite. In the perfect crystal its lowest form is Si on Co and what that has displaced, which in r²SCAN is 0.55 eV under the lowest listed one with no antisite. For the Si interstitial, at the interface: its lowest form has an atom on another element's site, and might come apart. For the Si interstitial, at the interface: in r²SCAN, the cell without the defect is magnetic, which may be an artefact. For the Si interstitial, at the interface: the final single point at its lowest form is magnetic, which lowers it by 0.70 eV in r²SCAN, and it wasn't relaxed in that state. For the Si interstitial, at the interface: the final single point at its highest point along [100] is magnetic, which lowers it by 0.60 eV in r²SCAN, and it wasn't relaxed in that state. For the Si interstitial, in the perfect crystal: its lowest form has an atom on another element's site, and might come apart. r²SCAN gives CoSi moments here that are probably that functional's error, and which have moved its values at such interfaces by up to about 30%. So the other methods are the better guide.", "r²SCAN": 0.74, "PBEsol": 0.43, "RPBE": 0.81}, {"member": "coincidence interface of B20 CoSi(001) with Ru(0001)", "note": "In the perfect crystal its lowest form is Si on Co and what that has displaced, which in r²SCAN is 0.55 eV under the lowest listed one with no antisite. For the Si interstitial, at the interface: in r²SCAN, the cell without the defect is magnetic, which may be an artefact. For the Si interstitial, at the interface: the final single point at its lowest form is magnetic, which lowers it by 0.28 eV in r²SCAN, and it wasn't relaxed in that state. For the Si interstitial, at the interface: the final single point at its highest point along [100] is magnetic, which lowers it by 0.17 eV in r²SCAN, and it wasn't relaxed in that state. For the Si interstitial, in the perfect crystal: its lowest form has an atom on another element's site, and might come apart. r²SCAN gives CoSi moments here that are probably that functional's error, and which have moved its values at such interfaces by up to about 30%. So the other methods are the better guide.", "r²SCAN": 1.09, "PBEsol": 1.08, "RPBE": 0.97}, {"member": "coincidence interface of B20 CoSi(001) with Ta-terminated WC-type TaN(0001)", "note": "In the perfect crystal its lowest form is Si on Co and what that has displaced, which in r²SCAN is 0.55 eV under the lowest listed one with no antisite. For the Si interstitial, at the interface: its route along [100] passes a form with an atom on another element's site, and such routes weren't sought systematically. For the Si interstitial, at the interface: in r²SCAN, the cell without the defect is magnetic, which may be an artefact. For the Si interstitial, at the interface: the final single point at its lowest form is magnetic, which lowers it by 0.25 eV in r²SCAN, and it wasn't relaxed in that state. For the Si interstitial, at the interface: the final single point at its highest point along [100] is magnetic, which lowers it by 0.28 eV in r²SCAN, and it wasn't relaxed in that state. For the Si interstitial, in the perfect crystal: its lowest form has an atom on another element's site, and might come apart. r²SCAN gives CoSi moments here that are probably that functional's error, and which have moved its values at such interfaces by up to about 30%. So the other methods are the better guide.", "r²SCAN": 1.25, "PBEsol": 1.23, "RPBE": 1.08}, {"member": "coincidence interface of B20 CoSi(001) with Ti(0001)", "note": "In the perfect crystal its lowest form is Si on Co and what that has displaced, which in r²SCAN is 0.55 eV under the lowest listed one with no antisite. For the Si interstitial, at the interface: at its highest point along [100] the two sides have sheared by 0.5 Å, which one defect couldn't do to a wide interface, so that barrier may depend on the cell's width. For the Si interstitial, at the interface: the host can rebuild around it into a structure that is 0.96 eV lower in r²SCAN, at the relaxations' settings. That was set aside, so its forms here are only metastable, and a route through rebuilt ones might have a lower top. For the Si interstitial, at the interface: in r²SCAN, the cell without the defect is magnetic, which may be an artefact. For the Si interstitial, at the interface: the final single point at its lowest form is magnetic, which lowers it by 0.26 eV in r²SCAN, and it wasn't relaxed in that state. For the Si interstitial, at the interface: the final single point at its highest point along [100] is magnetic, which lowers it by 0.21 eV in r²SCAN, and it wasn't relaxed in that state. For the Si interstitial, at the interface: its highest hop along [100] moves 5 atoms at once, by 7.1 Å in all, in a cell only 8.8 Å wide, so its barrier may depend on that width. For the Si interstitial, in the perfect crystal: its lowest form has an atom on another element's site, and might come apart. r²SCAN gives CoSi moments here that are probably that functional's error, and which have moved its values at such interfaces by up to about 30%. So the other methods are the better guide.", "r²SCAN": 1.88, "PBEsol": 1.5, "RPBE": 1.77}, {"member": "coincidence interface of B20 CoSi(001) with Ti-terminated TiN(111)", "note": "In the perfect crystal its lowest form is Si on Co and what that has displaced, which in r²SCAN is 0.55 eV under the lowest listed one with no antisite. For the Si interstitial, at the interface: in r²SCAN, the cell without the defect is magnetic, which may be an artefact. For the Si interstitial, at the interface: the final single point at its lowest form is magnetic, which lowers it by 0.21 eV in r²SCAN, and it wasn't relaxed in that state. For the Si interstitial, at the interface: the final single point at its highest point along [100] is magnetic, which lowers it by 0.16 eV in r²SCAN, and it wasn't relaxed in that state. For the Si interstitial, in the perfect crystal: its lowest form has an atom on another element's site, and might come apart. r²SCAN gives CoSi moments here that are probably that functional's error, and which have moved its values at such interfaces by up to about 30%. So the other methods are the better guide.", "r²SCAN": 1.15, "PBEsol": 0.97, "RPBE": 0.95}, {"member": "coincidence interface of B20 CoSi(001) with TiN(001)", "note": "In the perfect crystal its lowest form is Si on Co and what that has displaced, which in r²SCAN is 0.55 eV under the lowest listed one with no antisite. For the Si interstitial, at the interface: in r²SCAN, the cell without the defect is magnetic, which may be an artefact. For the Si interstitial, at the interface: the final single point at its lowest form is magnetic, which lowers it by 0.08 eV in r²SCAN, and it wasn't relaxed in that state. For the Si interstitial, at the interface: the final single point at its highest point along [010] is magnetic, which lowers it by 0.06 eV in r²SCAN, and it wasn't relaxed in that state. For the Si interstitial, in the perfect crystal: its lowest form has an atom on another element's site, and might come apart. r²SCAN gives CoSi moments here that are probably that functional's error, and which have moved its values at such interfaces by up to about 30%. So the other methods are the better guide.", "r²SCAN": 1.26, "PBEsol": 0.79, "RPBE": 0.9}, {"member": "coincidence interface of B20 CoSi(001) with bcc Ta(110)", "note": "In the perfect crystal its lowest form is Si on Co and what that has displaced, which in r²SCAN is 0.55 eV under the lowest listed one with no antisite. For the Si interstitial, at the interface: in r²SCAN, the cell without the defect is magnetic, which may be an artefact. For the Si interstitial, at the interface: the final single point at its lowest form is magnetic, which lowers it by 0.09 eV in r²SCAN, and it wasn't relaxed in that state. For the Si interstitial, at the interface: the final single point at its highest point along [100] is magnetic, which lowers it by 0.14 eV in r²SCAN, and it wasn't relaxed in that state. For the Si interstitial, in the perfect crystal: its lowest form has an atom on another element's site, and might come apart. r²SCAN gives CoSi moments here that are probably that functional's error, and which have moved its values at such interfaces by up to about 30%. So the other methods are the better guide.", "r²SCAN": 0.9, "PBEsol": 0.94, "RPBE": 0.85}, {"member": "coincidence interface of B20 CoSi(001) with two sheets of graphene", "note": "At the interface its lowest form is Si on Co and what that has displaced, which in r²SCAN+rVV10 is 0.10 eV under the lowest listed one with no antisite. In the perfect crystal its lowest form is Si on Co and what that has displaced, which in r²SCAN+rVV10 is 0.56 eV under the lowest listed one with no antisite. For the Si interstitial, at the interface: its lowest form has an atom on another element's site, and might come apart. For the Si interstitial, at the interface: in r²SCAN+rVV10, the cell without the defect is magnetic, which may be an artefact. For the Si interstitial, at the interface: the final single point at its lowest form is magnetic, which lowers it by 0.54 eV in r²SCAN+rVV10, and it wasn't relaxed in that state. For the Si interstitial, at the interface: in RPBE+D4, the point that the search took for its top along [010] lies under its lowest form or another point of that route, so no barrier is given, nor any value that this route might decide. For the Si interstitial, at the interface: the final single point at its highest point along [010] is magnetic, which lowers it by 0.64 eV in r²SCAN+rVV10, and it wasn't relaxed in that state. For the Si interstitial, in the perfect crystal: its lowest form has an atom on another element's site, and might come apart. r²SCAN gives CoSi moments here that are probably that functional's error, and which have moved its values at such interfaces by up to about 30%. So the other methods are the better guide.", "r²SCAN+rVV10": -0.15, "rev-vdW-DF2": -0.11}], "agreement": {"margin": 0.05, "all methods": {"on_each_member's_sign": {"agree": 8, "disagree": 0}, "on_each_pair's_order": {"agree": 14, "disagree": 4, "too_close_to_tell": 3}}, "PBEsol against r²SCAN": {"on_each_member's_sign": {"agree": 7, "disagree": 0}, "on_each_pair's_order": {"agree": 15, "disagree": 4, "too_close_to_tell": 2}, "mean_difference": -0.19, "mean_absolute_difference_as_percent_of_the_mean_size": 17.0, "mean_absolute_difference_in_changes_between_members_as_percent_of_their_mean_size": 59.5}, "RPBE against r²SCAN": {"on_each_member's_sign": {"agree": 7, "disagree": 0}, "on_each_pair's_order": {"agree": 15, "disagree": 1, "too_close_to_tell": 5}, "mean_difference": -0.134, "mean_absolute_difference_as_percent_of_the_mean_size": 13.1, "mean_absolute_difference_in_changes_between_members_as_percent_of_their_mean_size": 38.4}}}, {"quantity": "activation energy of that mover's dilute flux in the easiest direction less the perfect crystal's, in eV (with the segregation energy counted)", "methods_and_checks": [{"for": ["coincidence interface of B20 CoSi(001) with N-terminated TiN(111)", "coincidence interface of B20 CoSi(001) with Ru(0001)", "coincidence interface of B20 CoSi(001) with Ta-terminated WC-type TaN(0001)", "coincidence interface of B20 CoSi(001) with Ti(0001)", "coincidence interface of B20 CoSi(001) with Ti-terminated TiN(111)", "coincidence interface of B20 CoSi(001) with TiN(001)", "coincidence interface of B20 CoSi(001) with bcc Ta(110)"], "about": "r²SCAN forms and saddles in the DFT code, from a learned potential's search, with the other methods as single points on those structures, scaled to their own lattices. They're at 0 K, with one defect in a small periodic cell. Each migration barrier counts from the lowest state in its own cell, so an interface that binds the mover can have a higher one than the crystal and still carry more. A migration barrier leaves out the cost of forming the defect. Antisites weren't sought beside a guest, while one of the host's own defects stands for any small group that was found with that atom less or more. Guests weren't tried inside the liner or cap. This sort missed its lab check, of activation energies along wires' interfaces. Differences between liners or caps were off by 0.39 eV, or 128% of their measured size. Real liners and caps are often amorphous, and ours are crystals. The perfect crystal's energy, from which a segregation energy counts, is corrected to a cell of 432 sites, by r²SCAN's change there, in every method. "}, {"for": ["coincidence interface of B20 CoSi(001) with two sheets of graphene"], "about": "r²SCAN+rVV10 forms and saddles in the DFT code, from a learned potential's search, with the other methods as single points on those structures, scaled to their own lattices. They're at 0 K, with one defect in a small periodic cell. Each migration barrier counts from the lowest state in its own cell, so an interface that binds the mover can have a higher one than the crystal and still carry more. A migration barrier leaves out the cost of forming the defect. Antisites weren't sought beside a guest, while one of the host's own defects stands for any small group that was found with that atom less or more. Guests weren't tried inside the liner or cap. This sort missed its lab check, of activation energies along wires' interfaces. Differences between liners or caps were off by 0.39 eV, or 128% of their measured size. Real liners and caps are often amorphous, and ours are crystals. The perfect crystal's energy, from which a segregation energy counts, is corrected to a cell of 432 sites, by r²SCAN's change there, in every method. "}], "members": [{"member": "coincidence interface of B20 CoSi(001) with N-terminated TiN(111)", "note": "At the interface its lowest form is Si on Co and what that has displaced, which in r²SCAN is 0.11 eV under the lowest listed one with no antisite. In the perfect crystal its lowest form is Si on Co and what that has displaced, which in r²SCAN is 0.55 eV under the lowest listed one with no antisite. For the Si interstitial, at the interface: its lowest form has an atom on another element's site, and might come apart. For the Si interstitial, at the interface: in r²SCAN, the cell without the defect is magnetic, which may be an artefact. For the Si interstitial, at the interface: the final single point at its lowest form is magnetic, which lowers it by 0.70 eV in r²SCAN, and it wasn't relaxed in that state. For the Si interstitial, at the interface: the final single point at its highest point along [100] is magnetic, which lowers it by 0.60 eV in r²SCAN, and it wasn't relaxed in that state. For the Si interstitial, in the perfect crystal: its lowest form has an atom on another element's site, and might come apart. r²SCAN gives CoSi moments here that are probably that functional's error, and which have moved its values at such interfaces by up to about 30%. So the other methods are the better guide.", "r²SCAN": -5.24, "PBEsol": -5.23, "RPBE": -4.57}, {"member": "coincidence interface of B20 CoSi(001) with Ru(0001)", "note": "In the perfect crystal its lowest form is Si on Co and what that has displaced, which in r²SCAN is 0.55 eV under the lowest listed one with no antisite. For the Si interstitial, at the interface: in r²SCAN, the cell without the defect is magnetic, which may be an artefact. For the Si interstitial, at the interface: the final single point at its lowest form is magnetic, which lowers it by 0.28 eV in r²SCAN, and it wasn't relaxed in that state. For the Si interstitial, at the interface: the final single point at its highest point along [100] is magnetic, which lowers it by 0.17 eV in r²SCAN, and it wasn't relaxed in that state. For the Si interstitial, in the perfect crystal: its lowest form has an atom on another element's site, and might come apart. r²SCAN gives CoSi moments here that are probably that functional's error, and which have moved its values at such interfaces by up to about 30%. So the other methods are the better guide.", "r²SCAN": -3.59, "PBEsol": -3.57, "RPBE": -3.35}, {"member": "coincidence interface of B20 CoSi(001) with Ta-terminated WC-type TaN(0001)", "note": "In the perfect crystal its lowest form is Si on Co and what that has displaced, which in r²SCAN is 0.55 eV under the lowest listed one with no antisite. For the Si interstitial, at the interface: its route along [100] passes a form with an atom on another element's site, and such routes weren't sought systematically. For the Si interstitial, at the interface: in r²SCAN, the cell without the defect is magnetic, which may be an artefact. For the Si interstitial, at the interface: the final single point at its lowest form is magnetic, which lowers it by 0.25 eV in r²SCAN, and it wasn't relaxed in that state. For the Si interstitial, at the interface: the final single point at its highest point along [100] is magnetic, which lowers it by 0.28 eV in r²SCAN, and it wasn't relaxed in that state. For the Si interstitial, in the perfect crystal: its lowest form has an atom on another element's site, and might come apart. r²SCAN gives CoSi moments here that are probably that functional's error, and which have moved its values at such interfaces by up to about 30%. So the other methods are the better guide.", "r²SCAN": -2.81, "PBEsol": -2.89, "RPBE": -2.73}, {"member": "coincidence interface of B20 CoSi(001) with Ti(0001)", "note": "In the perfect crystal its lowest form is Si on Co and what that has displaced, which in r²SCAN is 0.55 eV under the lowest listed one with no antisite. For the Si interstitial, at the interface: at its highest point along [100] the two sides have sheared by 0.5 Å, which one defect couldn't do to a wide interface, so that barrier may depend on the cell's width. For the Si interstitial, at the interface: the host can rebuild around it into a structure that is 0.96 eV lower in r²SCAN, at the relaxations' settings. That was set aside, so its forms here are only metastable, and a route through rebuilt ones might have a lower top. For the Si interstitial, at the interface: in r²SCAN, the cell without the defect is magnetic, which may be an artefact. For the Si interstitial, at the interface: the final single point at its lowest form is magnetic, which lowers it by 0.26 eV in r²SCAN, and it wasn't relaxed in that state. For the Si interstitial, at the interface: the final single point at its highest point along [100] is magnetic, which lowers it by 0.21 eV in r²SCAN, and it wasn't relaxed in that state. For the Si interstitial, at the interface: its highest hop along [100] moves 5 atoms at once, by 7.1 Å in all, in a cell only 8.8 Å wide, so its barrier may depend on that width. For the Si interstitial, in the perfect crystal: its lowest form has an atom on another element's site, and might come apart. r²SCAN gives CoSi moments here that are probably that functional's error, and which have moved its values at such interfaces by up to about 30%. So the other methods are the better guide.", "r²SCAN": -4.04, "PBEsol": -4.45, "RPBE": -3.46}, {"member": "coincidence interface of B20 CoSi(001) with Ti-terminated TiN(111)", "note": "In the perfect crystal its lowest form is Si on Co and what that has displaced, which in r²SCAN is 0.55 eV under the lowest listed one with no antisite. For the Si interstitial, at the interface: in r²SCAN, the cell without the defect is magnetic, which may be an artefact. For the Si interstitial, at the interface: the final single point at its lowest form is magnetic, which lowers it by 0.21 eV in r²SCAN, and it wasn't relaxed in that state. For the Si interstitial, at the interface: the final single point at its highest point along [100] is magnetic, which lowers it by 0.16 eV in r²SCAN, and it wasn't relaxed in that state. For the Si interstitial, in the perfect crystal: its lowest form has an atom on another element's site, and might come apart. r²SCAN gives CoSi moments here that are probably that functional's error, and which have moved its values at such interfaces by up to about 30%. So the other methods are the better guide.", "r²SCAN": -3.14, "PBEsol": -3.36, "RPBE": -3.03}, {"member": "coincidence interface of B20 CoSi(001) with TiN(001)", "note": "In the perfect crystal its lowest form is Si on Co and what that has displaced, which in r²SCAN is 0.55 eV under the lowest listed one with no antisite. For the Si interstitial, at the interface: in r²SCAN, the cell without the defect is magnetic, which may be an artefact. For the Si interstitial, at the interface: the final single point at its lowest form is magnetic, which lowers it by 0.08 eV in r²SCAN, and it wasn't relaxed in that state. For the Si interstitial, at the interface: the final single point at its highest point along [010] is magnetic, which lowers it by 0.06 eV in r²SCAN, and it wasn't relaxed in that state. For the Si interstitial, in the perfect crystal: its lowest form has an atom on another element's site, and might come apart. r²SCAN gives CoSi moments here that are probably that functional's error, and which have moved its values at such interfaces by up to about 30%. So the other methods are the better guide.", "r²SCAN": -3.33, "PBEsol": -3.84, "RPBE": -3.34}, {"member": "coincidence interface of B20 CoSi(001) with bcc Ta(110)", "note": "In the perfect crystal its lowest form is Si on Co and what that has displaced, which in r²SCAN is 0.55 eV under the lowest listed one with no antisite. For the Si interstitial, at the interface: in r²SCAN, the cell without the defect is magnetic, which may be an artefact. For the Si interstitial, at the interface: the final single point at its lowest form is magnetic, which lowers it by 0.09 eV in r²SCAN, and it wasn't relaxed in that state. For the Si interstitial, at the interface: the final single point at its highest point along [100] is magnetic, which lowers it by 0.14 eV in r²SCAN, and it wasn't relaxed in that state. For the Si interstitial, in the perfect crystal: its lowest form has an atom on another element's site, and might come apart. r²SCAN gives CoSi moments here that are probably that functional's error, and which have moved its values at such interfaces by up to about 30%. So the other methods are the better guide.", "r²SCAN": -3.71, "PBEsol": -3.7, "RPBE": -3.36}, {"member": "coincidence interface of B20 CoSi(001) with two sheets of graphene", "note": "At the interface its lowest form is Si on Co and what that has displaced, which in r²SCAN+rVV10 is 0.10 eV under the lowest listed one with no antisite. In the perfect crystal its lowest form is Si on Co and what that has displaced, which in r²SCAN+rVV10 is 0.56 eV under the lowest listed one with no antisite. For the Si interstitial, at the interface: its lowest form has an atom on another element's site, and might come apart. For the Si interstitial, at the interface: in r²SCAN+rVV10, the cell without the defect is magnetic, which may be an artefact. For the Si interstitial, at the interface: the final single point at its lowest form is magnetic, which lowers it by 0.54 eV in r²SCAN+rVV10, and it wasn't relaxed in that state. For the Si interstitial, at the interface: in RPBE+D4, the point that the search took for its top along [010] lies under its lowest form or another point of that route, so no barrier is given, nor any value that this route might decide. For the Si interstitial, at the interface: the final single point at its highest point along [010] is magnetic, which lowers it by 0.64 eV in r²SCAN+rVV10, and it wasn't relaxed in that state. For the Si interstitial, in the perfect crystal: its lowest form has an atom on another element's site, and might come apart. r²SCAN gives CoSi moments here that are probably that functional's error, and which have moved its values at such interfaces by up to about 30%. So the other methods are the better guide.", "r²SCAN+rVV10": -4.77, "rev-vdW-DF2": -4.49}], "agreement": {"margin": 0.05, "all methods": {"on_each_member's_sign": {"agree": 8, "disagree": 0}, "on_each_pair's_order": {"agree": 18, "disagree": 2, "too_close_to_tell": 1}}, "PBEsol against r²SCAN": {"on_each_member's_sign": {"agree": 7, "disagree": 0}, "on_each_pair's_order": {"agree": 19, "disagree": 2}, "mean_difference": -0.169, "mean_absolute_difference_as_percent_of_the_mean_size": 4.9, "mean_absolute_difference_in_changes_between_members_as_percent_of_their_mean_size": 28.1}, "RPBE against r²SCAN": {"on_each_member's_sign": {"agree": 7, "disagree": 0}, "on_each_pair's_order": {"agree": 18, "disagree": 0, "too_close_to_tell": 3}, "mean_difference": 0.289, "mean_absolute_difference_as_percent_of_the_mean_size": 7.9, "mean_absolute_difference_in_changes_between_members_as_percent_of_their_mean_size": 34.6}}}]}